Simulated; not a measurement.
{"formula": "TlSi3As3", "space_group": "Pbam", "property": "orbital make-up of the electronic states", "method": {"name": "r²SCAN+rVV10, with Löwdin's projections of the states", "program": "our DFT code", "known_error": "In our tests on 61 crystals, our DFT code and VASP agreed within 0.05 eV on a centre and 1 point on a share nine times in ten, but another choice of orbitals often changes a share by 10 to 60% of itself, and typically moves a centre by 0.1 eV, or by 0.3 for an early metal's d and 0.7 for a metal's p."}, "notes": ["Our DFT code projects the states on free atoms' orbitals, made orthogonal by Löwdin's method, and our own script averages over energy, so counts and shares are approximate.", "A shell's centre is the mean energy of the middle 80% of its filled states, over all its element's atoms, and its marks are the means around their 10% and 90% points. Its count includes its share of the bonds, so a formally empty shell has one too.", "Energies are from the valence-band top, and states are counted down to −17 eV. A shell may have gaps between its marks, so its centre is a mean and needn't be a level. Weight in a distant band can pull a mark far out, and the centre too.", "The shares of the highest filled and the lowest empty state are means over any states that are degenerate with them. Those within 0.3 eV can differ, since a flatter band nearby can outweigh that state.", "The rest of the states lies in shells that aren't named, such as most elements' outer s, or in no orbital, as between the atoms.", "These states are calculated without spin–orbit coupling, which would split Tl 6p, and could mix or swap the make-up of the band edges.", "The remaining notes are on the crystal's structure and ground state.", "With spin–orbit coupling a gap in r²SCAN+rVV10 is usually too narrow, so it needn't be nearer the real one than the gap without."], "caution": "The crystal's structure or ground state is in some doubt; see the notes after the results.", "structure": {"cell": {"a": 10.05, "b": 18.68, "c": 3.653}, "sites": [["Tl", "4g", 0.182, 0.1979, 0], ["Si", "4g", 0.1121, 0.9847, 0], ["Si", "4g", 0.1755, 0.8643, 0], ["Si", "4h", 0.0925, 0.4626, 0.5], ["As", "4g", 0.085, 0.3815, 0], ["As", "4h", 0.1046, 0.7954, 0.5], ["As", "4h", 0.2192, 0.0422, 0.5]], "relaxed_in": "r²SCAN+rVV10", "starting_structure": "a guess, made by putting other elements into another crystal's structure, and relaxing or resizing it with learned potentials"}, "values": {"filled_shells": {"Tl 6s": {"electrons_per_atom": 1.9, "centre_eV": -5.5, "lower_mark_eV": -7.4, "upper_mark_eV": -2.1}, "Tl 6p": {"electrons_per_atom": 1.0, "centre_eV": null, "lower_mark_eV": null, "upper_mark_eV": -1.3}, "Si 3p": {"electrons_per_atom": 2.6, "centre_eV": null, "lower_mark_eV": null, "upper_mark_eV": -2.2}, "As 4s": {"electrons_per_atom": 1.6, "centre_eV": -11.1, "lower_mark_eV": -13.5, "upper_mark_eV": -4.6}, "As 4p": {"electrons_per_atom": 3.5, "centre_eV": -3.6, "lower_mark_eV": -7.8, "upper_mark_eV": -1.5}}, "shares_within_0.3_eV_of_the_valence_band_top_percent": {"As 4p": 62, "Tl 6s": 14, "Si 3p": 13, "As 4s": 4, "Tl 6p": 3, "the rest": 4}, "shares_within_0.3_eV_of_the_conduction_band_bottom_percent": {"Tl 6p": 32, "Si 3p": 24, "As 4p": 17, "As 4s": 8, "Tl 6s": 1, "the rest": 17}, "shares_of_the_highest_filled_state_percent": {"As 4p": 59, "Si 3p": 16, "Tl 6s": 13, "As 4s": 6, "Tl 6p": 2, "the rest": 4}, "shares_of_the_lowest_empty_state_percent": {"Tl 6p": 29, "Si 3p": 24, "As 4p": 15, "As 4s": 9, "the rest": 23}}, "ground_state": {"method": "r²SCAN+rVV10", "program": "our DFT code", "energy_above_hull_meV_per_atom": 0, "magnetic_order": "none"}, "notes_on_the_results": {"notes": ["Part of Tl 6p lies far down, among the s bands, which pull its lower mark down to −12.2 eV, and can pull its centre too, which comes out at −4.42 eV, so neither is given as a value.", "Part of Si 3p lies far down, among the s bands, which pull its lower mark down to −11.6 eV, and can pull its centre too, which comes out at −5.08 eV, so neither is given as a value.", "The remaining notes are on the crystal's structure and ground state.", "The ground state's band edges weren't searched for again with spin–orbit coupling, so its gap with that may be too wide.", "In r²SCAN+rVV10, a gap as narrow as this crystal's is often half the real one, or less."]}, "run_times": {"this_property": ["Our DFT code, r²SCAN+rVV10 single point with density of states (28 atoms, 72 k-points, 270-point k-mesh for the density of states): 1.9 min on 16 vCPUs (Intel Xeon)."]}}